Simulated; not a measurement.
{"title": "Bi dissolved in Ta₄N₅", "series": ["Bi in conducting nitrides, between the sites", "Bi in conducting nitrides, on a metal's site", "Bi in conducting nitrides, on a non-metal's site", "Guests in Ta₄N₅, between the sites", "Guests in Ta₄N₅, on the N site", "Guests in Ta₄N₅, on the Ta site"], "method": "Plane-wave PAW DFT in our DFT code, in a neutral periodic cell of the ideal crystal, of fixed size, at 0 K, with no zero-point energy or spin–orbit coupling. The learned potential PET-MAD-S 1.6 proposed starting structures, and gives none of the values. r²SCAN relaxed them with quicker settings: a 2×2×2 k-mesh, a smearing of 0.2 eV, coarser grids, larger cores for a host's late metals, and plane waves that fade out around 390 eV. r²SCAN's energies are single points at those structures, on a 5×5×5 mesh (interpolated from a coarser one) with that cutoff at 510 eV and a search for lower electronic and magnetic states, and are extrapolated from a smearing of 0.1 eV to none. PBEsol, RPBE and optB86b-vdW gave single points on the coarse mesh, with spin only where r²SCAN has moments and with those structures stretched to each one's own lattice, and take r²SCAN's correction for the mesh. Tantalum has 13 valence electrons.", "definitions": "A solution energy is that of putting one guest atom in the crystal, and is positive where that costs energy. The guest comes from rhombohedral Bi. A removed host atom goes to a reservoir at either of two limits. Each is where the host meets that pure element (body-centred cubic Ta; N₂ gas) or, if that comes first, where the other element's vacancies cost nothing. Each method has its own limits, which are named as in r²SCAN. These are outer bounds, which ignore antisites, the host's other compounds and any that the guest would form. A relaxation volume is by how much the defect would swell the crystal at a fixed shape (which the bulk modulus also assumes), from the cell's pressure. The strain energy is roughly what that swelling would take off the solution energy, and hasn't been taken off. A route's highest saddle includes the making of any vacancy, and so is its activation energy in equilibrium, along its easiest direction. Routes and sites that aren't listed aren't compared, and may be lower.", "known_errors": "These solution energies haven't been checked against measurements. Interstitials' barriers in compounds haven't been checked against measurements. In tests, a final mesh 1.6 times as dense moved 9 solution energies by 0.03 eV on average (0.9% of their size, and 0.06 eV at most). Cells of twice the size moved 15 solution energies by 0.05 eV on average (1.4% of their size, and 0.19 eV at most). VASP in our DFT code's place moved 9 solution energies by 0.01 eV on average (0.3% of their size, and 0.03 eV at most).", "doubts": ["Some of these results are doubtful; see the notes after them."], "host": {"name": "Ta₄N₅", "structure": "rock salt with ordered vacancies on a fifth of the metal sites", "space_group": "I4/m (87)", "r²SCAN lattice constants, Å": [6.864, 6.864, 4.267], "r²SCAN bulk modulus, GPa": 311, "supercell": "135 sites, at least 12.6 Å from their images", "formation energy, eV per atom": {"r²SCAN": -1.26, "PBEsol": -1.26, "RPBE": -0.89, "optB86b-vdW": -1.26}, "r²SCAN mean Bader charges, e": {"Ta": 2.19, "N": -1.75}, "r²SCAN chemical potentials, in eV from the pure elements'": {"Ta-rich": {"Ta": 0.0, "N": -2.27}, "N-rich (where Ta vacancies cost nothing)": {"Ta": -1.96, "N": -0.7}}}, "sites": {"on the Ta site": {"solution energy, eV": {"against pure Ta": {"r²SCAN": 7.74, "PBEsol": 7.78, "RPBE": 7.28, "optB86b-vdW": 7.62}, "Ta-rich": {"r²SCAN": 7.74, "PBEsol": 7.78, "RPBE": 7.28, "optB86b-vdW": 7.62}, "N-rich (where Ta vacancies cost nothing)": {"r²SCAN": 5.78, "PBEsol": 4.95, "RPBE": 5.51, "optB86b-vdW": 5.06}}, "agreement": "r²SCAN, PBEsol, RPBE and optB86b-vdW put its value against pure Ta from 7.28 to 7.78 eV, a spread of 6% of r²SCAN's value.", "in r²SCAN": {"guest's nearest atoms' distances, Å": {"N": [2.25, 2.27, 2.29, 2.29, 2.31, 2.36]}, "guest's Bader charge, e": 1.7, "guest's Bader volume, Å³": 14.1, "guest's moment, μB": 0.0, "relaxation volume, Å³": 13.2, "those distances in the perfect crystal, Å": {"N": [2.07, 2.14, 2.14, 2.17, 2.2, 2.21]}, "guest's distance from the site, Å": 0.13, "largest move of a host atom, Å": 0.22, "strain energy of the fixed cell, eV": 0.11, "atoms around the guest (x y z from it, Å)": "N 0.83 2.09 0.00; N -2.09 0.87 0.00; N 0.19 -0.21 -2.27; N 0.20 -0.21 2.27; N -0.47 -2.26 0.00; N 2.23 -0.79 0.00; Ta -1.96 0.54 -2.23; Ta -1.96 0.54 2.23; Ta -1.08 2.84 0.00; Ta 2.74 1.43 0.00; Ta -0.65 -2.20 -2.23; Ta -0.65 -2.19 2.23; Ta 2.36 -0.71 2.17; Ta 2.35 -0.71 -2.17; Ta 1.58 -2.90 0.01"}}, "on the N site": {"solution energy, eV": {"against pure N": {"r²SCAN": 9.29, "PBEsol": 8.69, "RPBE": 8.29, "optB86b-vdW": 8.74}, "Ta-rich": {"r²SCAN": 7.02, "PBEsol": 6.42, "RPBE": 6.68, "optB86b-vdW": 6.46}, "N-rich (where Ta vacancies cost nothing)": {"r²SCAN": 8.59, "PBEsol": 8.69, "RPBE": 8.1, "optB86b-vdW": 8.51}}, "agreement": "r²SCAN, PBEsol, RPBE and optB86b-vdW put its value against pure N from 8.29 to 9.29 eV, a spread of 11% of r²SCAN's value.", "in r²SCAN": {"guest's nearest atoms' distances, Å": {"N": [2.4, 2.49, 2.49, 2.5, 2.81], "Ta": [2.75, 2.75, 2.81, 2.84, 3.11, 3.11]}, "guest's Bader charge, e": 0.35, "guest's Bader volume, Å³": 17.8, "guest's moment, μB": 0.0, "relaxation volume, Å³": 15.0, "those distances in the perfect crystal, Å": {"Ta": [2.14, 2.14, 2.17, 2.2, 2.21]}, "guest's distance from the site, Å": 1.59, "largest move of a host atom, Å": 0.27, "strain energy of the fixed cell, eV": 0.14, "atoms around the guest (x y z from it, Å)": "N 1.33 2.00 0.00; N 0.63 -0.19 -2.40; N 0.63 -0.19 2.40; N -0.08 -2.50 0.00; Ta -1.47 0.57 2.25; Ta -1.47 0.57 -2.25; N 2.68 -0.85 0.00; Ta -0.95 2.65 0.00; Ta -2.23 -1.75 0.00; Ta -0.15 -2.15 2.25; Ta -0.15 -2.15 -2.25; Ta 1.37 1.76 -2.28; Ta 1.37 1.76 2.28; N -0.71 2.60 -2.15; N -0.71 2.60 2.15; N -2.24 -1.58 -2.14; N -2.24 -1.58 2.14; Ta 2.54 -0.96 2.20; Ta 2.54 -0.96 -2.20", "each Wyckoff site's energy over the lowest, with the quicker settings, eV": [["2b", 0.36], ["8h", 0.0]]}}, "added, as an interstitial": {"solution energy, eV": {"r²SCAN": 7.89, "PBEsol": 7.62, "RPBE": 7.7, "optB86b-vdW": 7.54}, "agreement": "r²SCAN, PBEsol, RPBE and optB86b-vdW put it from 7.54 to 7.89 eV, a spread of 4% of r²SCAN's value.", "in r²SCAN": {"form": "The guest is on a site of Ta, 0.49 Å from its centre. Empty or shared site: Ta (2.5 Å from the guest). An atom of Ta (3.1 Å from the guest) lies off the sites, 2.09 Å from an atom of N. An atom of Ta (4.2 Å from the guest) lies off the sites, 2.05 Å from an atom of N.", "guest's nearest atoms' distances, Å": {"N": [2.14, 2.21, 2.28, 2.45, 2.45, 2.57]}, "guest's Bader charge, e": 1.72, "guest's Bader volume, Å³": 15.4, "guest's moment, μB": 0.0, "relaxation volume, Å³": 21.7, "atoms around the guest (x y z from it, Å)": "N 2.09 -0.23 -0.41; N -0.56 0.33 2.11; N -1.28 -1.87 -0.26; N -0.40 0.27 -2.40; N 0.51 2.39 -0.27; N -2.38 0.93 -0.23; Ta -1.04 -1.98 1.97; Ta 1.71 -0.49 -2.54; Ta 0.17 2.46 1.91; Ta 2.62 1.77 -0.23; Ta -1.05 -1.90 -2.44; Ta -2.51 1.07 1.83; N 1.00 -2.52 1.91; Ta 0.13 2.41 -2.35; N 2.30 1.75 1.89; Ta -3.31 -1.03 -0.21", "strain energy of the fixed cell, eV": 0.3}}}, "compared": {"Ta-rich": {"lowest of these sites": {"r²SCAN": "N site", "PBEsol": "N site", "RPBE": "N site", "optB86b-vdW": "N site"}, "each route's highest saddle over the guest on its lowest site, eV": {"as an interstitial": {"r²SCAN": 5.72, "PBEsol": 6.0, "RPBE": 5.54, "optB86b-vdW": 5.75}}}, "N-rich (where Ta vacancies cost nothing)": {"lowest of these sites": {"r²SCAN": "Ta site", "PBEsol": "Ta site", "RPBE": "Ta site", "optB86b-vdW": "Ta site"}, "each route's highest saddle over the guest on its lowest site, eV": {"as an interstitial": {"r²SCAN": 6.97, "PBEsol": 7.48, "RPBE": 6.72, "optB86b-vdW": 7.15}}}}, "notes_on_the_results": {"doubts": ["The route as an interstitial has doubts, which its own record lists."]}, "run_times": ["r²SCAN relaxation of the perfect supercell, in our DFT code (135 atoms): 188 s on 16 vCPUs (AMD EPYC).", "r²SCAN single points at the full cutoff, on the fine mesh with a search for lower electronic states, and on the coarse mesh, in our DFT code (135 atoms): 647 s on 16 vCPUs (AMD EPYC).", "single points in PBEsol, RPBE, optB86b-vdW, in our DFT code (135 atoms): 196 s on 8 vCPUs (AMD EPYC).", "relaxations of a reference crystal or molecule in each functional, in our DFT code, 8 runs (1 to 9 atoms): 5 to 170 s each on 8 vCPUs (AMD EPYC).", "a search for single sites' forms with the learned potential PET-MAD-S 1.6, which only proposes structures, 2 runs (135 atoms): 133 to 450 s each on 4 vCPUs (AMD EPYC).", "r²SCAN relaxations of one site, in our DFT code, 2 runs (135 atoms): 257 to 780 s each on 8 vCPUs (AMD EPYC 9755, Intel Xeon 6975P-C).", "r²SCAN single points at the full cutoff, on the fine mesh with a search for lower electronic states, and on the coarse mesh, in our DFT code, 9 runs (135 to 136 atoms): 34 to 66 s each on one H100.", "single points in PBEsol, RPBE, optB86b-vdW, in our DFT code, 3 runs (135 to 136 atoms): 11 to 120 s each on one H100.", "a search for forms and paths with the learned potential PET-MAD-S 1.6, which only proposes structures, 2 runs (136 atoms): 3,024 to 4,593 s each on 8 vCPUs (AMD EPYC, Intel Xeon).", "a stretch of the search for the lowest path, which is many r²SCAN relaxations and elastic bands, in our DFT code, 3 runs (136 atoms): 785 to 1,028 s each on one H100.", "a search for forms and paths with the learned potential PET-OMat-S 1.0, which only proposes structures (136 atoms): 5,296 s on 8 vCPUs (AMD EPYC)."]}